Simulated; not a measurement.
{"series": "Paramagnetic Pt on a cation's site, where that cation's formal charge and the defect's charge add to +2, with S = 1", "what_changes": "the host or the site, and with them perhaps the atom that holds the spin", "about": "These values are gathered from the members' own records, and the series may have further members that aren't given here. A pair of members is compared in the methods that have both. The methods disagree on it if two put it in opposite orders, each by more than any stated margin, and it's otherwise too close to tell if one is within that margin. Signs are counted likewise. A percentage is null where the mean size is within the margin. Agreement between methods doesn't show that they're right.", "quantities": [{"quantity": "the isotropic hyperfine coupling of ¹⁹⁵Pt, in MHz", "methods_and_checks": ["These are calculated by DFT in VASP, in HSE06, a dielectric-dependent PBE0, r²SCAN and PBEsol, all at HSE06's static structure, with no spin–orbit coupling. Even in the hybrids, a small isotropic part can be off by tens of per cent or more for that reason, as each record's tests on radicals show. Each cell has one k-point. For the same spin density a coupling goes as 1/S. Against measured couplings, HSE06's median error in size was 7% for nuclei other than transition-metal guests' own, which passed our check, and 39% for those, which missed it: d³ and d⁵ ions were too small, and the d⁷ and d⁸ ions of Co, Ni and Cu too large."], "members": [{"member": "Pt_Al(-1) in wurtzite AlN", "note": "the PAW file's error in its metal's a is large", "HSE06": -669.0, "DD-PBE0": -681.0, "r²SCAN": -361.0, "PBEsol": -428.0}, {"member": "Pt_Al(-1) in α-Al₂O₃", "note": "the PAW file's error in its metal's a is large", "HSE06": -1427.0, "DD-PBE0": -1523.0, "r²SCAN": -1204.0, "PBEsol": -1063.0}, {"member": "Pt_Ga(-1) in wurtzite GaN", "note": "the PAW file's error in its metal's a is large", "HSE06": -575.0, "DD-PBE0": -550.0, "r²SCAN": -219.0, "PBEsol": -395.0}, {"member": "Pt_In(-1) in zinc-blende InP", "note": "another state is close; averaged over more symmetry than its spin has in this cell; its own record has a further note; the PAW file's error in its metal's a is large. The energy changes little in HSE06 as the spin is shared otherwise among its atoms, so a real centre may share it otherwise, or show an average.", "HSE06": -355.0, "DD-PBE0": -261.0, "r²SCAN": -201.0}, {"member": "Pt_Mg(0) in rock-salt MgO", "note": "the PAW file's error in its metal's a is large", "HSE06": -1498.0, "DD-PBE0": -1620.0, "r²SCAN": -1232.0, "PBEsol": -1080.0}]}, {"quantity": "the net spin in the space that is nearer to the guest than to any other atom, in electrons", "methods_and_checks": ["These are calculated by DFT in VASP, in HSE06, a dielectric-dependent PBE0, r²SCAN and PBEsol, all at HSE06's static structure, with no spin–orbit coupling. Even in the hybrids, a small isotropic part can be off by tens of per cent or more for that reason, as each record's tests on radicals show. Each cell has one k-point. For the same spin density a coupling goes as 1/S. Against measured couplings, HSE06's median error in size was 7% for nuclei other than transition-metal guests' own, which passed our check, and 39% for those, which missed it: d³ and d⁵ ions were too small, and the d⁷ and d⁸ ions of Co, Ni and Cu too large."], "members": [{"member": "Pt_Al(-1) in wurtzite AlN", "note": "the PAW file's error in its metal's a is large", "HSE06": 1.15, "DD-PBE0": 1.147, "r²SCAN": 1.095, "PBEsol": 1.002}, {"member": "Pt_Al(-1) in α-Al₂O₃", "note": "the PAW file's error in its metal's a is large", "HSE06": 1.366, "DD-PBE0": 1.394, "r²SCAN": 1.33, "PBEsol": 1.258}, {"member": "Pt_Ga(-1) in wurtzite GaN", "note": "the PAW file's error in its metal's a is large", "HSE06": 1.17, "DD-PBE0": 1.138, "r²SCAN": 1.109, "PBEsol": 1.018}, {"member": "Pt_In(-1) in zinc-blende InP", "note": "another state is close; averaged over more symmetry than its spin has in this cell; its own record has a further note; the PAW file's error in its metal's a is large. The energy changes little in HSE06 as the spin is shared otherwise among its atoms, so a real centre may share it otherwise, or show an average.", "HSE06": 0.775, "DD-PBE0": 0.697, "r²SCAN": 0.707, "PBEsol": 0.603}, {"member": "Pt_Mg(0) in rock-salt MgO", "note": "the PAW file's error in its metal's a is large", "HSE06": 1.348, "DD-PBE0": 1.38, "r²SCAN": 1.313, "PBEsol": 1.241}], "agreement": {"margin": 0.02, "all methods": {"on_each_member's_sign": {"agree": 5, "disagree": 0}, "on_each_pair's_order": {"agree": 8, "disagree": 0, "too_close_to_tell": 2}}, "DD-PBE0 against HSE06": {"on_each_member's_sign": {"agree": 5, "disagree": 0}, "on_each_pair's_order": {"agree": 8, "disagree": 0, "too_close_to_tell": 2}, "mean_difference": -0.0106, "mean_absolute_difference_as_percent_of_the_mean_size": 3.0, "mean_absolute_difference_in_changes_between_members_as_percent_of_their_mean_size": 20.3}, "r²SCAN against HSE06": {"on_each_member's_sign": {"agree": 5, "disagree": 0}, "on_each_pair's_order": {"agree": 8, "disagree": 0, "too_close_to_tell": 2}, "mean_difference": -0.051, "mean_absolute_difference_as_percent_of_the_mean_size": 4.4, "mean_absolute_difference_in_changes_between_members_as_percent_of_their_mean_size": 6.6}, "PBEsol against HSE06": {"on_each_member's_sign": {"agree": 5, "disagree": 0}, "on_each_pair's_order": {"agree": 8, "disagree": 0, "too_close_to_tell": 2}, "mean_difference": -0.137, "mean_absolute_difference_as_percent_of_the_mean_size": 11.8, "mean_absolute_difference_in_changes_between_members_as_percent_of_their_mean_size": 12.6}}}]}